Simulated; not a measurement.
{"property": "nucleation of a metal on a surface: a small cluster, flat against heaped", "metal": "Ru", "atoms": 3, "substrate": "monolayer MoTe₂", "series": ["Ru clusters on monolayer MoTe₂, by the number of atoms", "Clusters of 3 atoms on monolayer MoTe₂, by the metal", "Clusters of 3 Ru atoms, by the substrate"], "slab": "It's one free-standing layer. Its cell has 48 atoms.", "method": "Plane-wave PAW DFT, with a dipole correction, a 2×2 k-mesh and 0.03 eV of Gaussian smearing, from which the energies are extrapolated to none. r²SCAN+rVV10 (cutoff 450 eV) chose the structures. PBEsol (420 eV) and rev-vdW-DF2 (420 eV) relaxed those again wherever they give a value, with no wider search. Each of these has its own lattice constant. In the DFT code each final energy had a search for lower electronic states with collinear spins, which doesn't try every magnetic order. There is no spin–orbit, zero-point or thermal term, and no vibrations were calculated. The free atom is in each method's lowest state, which needn't be the real atom's.", "search": "The learned potentials PET-MAD-S v1.6.0 and PET-OMat-S v1.0.0 (with D3) and a third one relaxed 434 random, grown and altered starts, some of them as deep as the lone adatom, and any that split or came within 4.3 Å of its periodic image was dropped. r²SCAN+rVV10 at 450 eV on a 1×1 k-mesh shifted off Γ began to relax 20 of their low structures, and went on with 6, of which 3 had the full settings. A potential also chose some of the relaxations' steps, but every structure here ends on DFT's own forces (at most 0.06 eV/Å, or 0.08 in the other relaxed methods). The lone adatom was relaxed from a structure that another search had found.", "definitions": "A cluster is heaped if an atom sits on top of others, or stands over 1.2 Å above one and clearly further from the slab, so an upright one counts. Any other is called flat, and can be tilted, puckered or even three-dimensional. Either may be a saddle. One under which a bond of the slab has parted counts apart, as reacted. Reactions, alloying and defects weren't searched for. But for their difference, the energies are of the lower of flat and heaped, and a positive binding is a gain.", "known_errors": "This method missed our own marks against measurements. In r²SCAN+rVV10, dimers' binding on metals had a median error of 47% (0.09 eV; always guessing the measured median gives 34%), too strong in 6 of 14, with the right sign in 10 of 11 changes over 0.1 eV. Lone atoms' binding, nearly all on metals, had a median error of 26% (0.53 eV; always guessing the measured median gives 15%), too strong in 21 of 26, with the right sign in 48 of 62 changes over 0.1 eV. Whether the flat cluster of six is the lower gave the observed wetting in 50 of 59 pairs, and wrongly said 'wets' in 9 and 'does not wet' in 0, while guessing that metals alone are wetted gets 50. No nitride, silica or passivated face was among these. A search of twice the effort from another seed, on 25 random pairs of this sort, ended over 0.1 eV lower for 8 of 129 structures and as much higher for 1 (by at most 1.2 eV, or 11% of that one's binding against free atoms). It found 6 forms that the first hadn't, and missed 3. With a denser mesh (and a metal one layer thicker) or a wider sheet, the binding per atom of 12 clusters of four against free atoms moved by at most 0.09 eV (2%). Heaped less flat moved by at most 0.11 eV (10% of its mean size), but for one case whose new search missed the lowest heap, by 2.0 eV.", "doubts": ["Some of these results are doubtful; see the notes after them."], "note": "Its flat form's atoms differ in height by 0.9 Å, so that form isn't a level layer.", "energies_eV": {"heaped less flat, for the whole cluster (positive if flat is lower)": {"r²SCAN+rVV10": -0.02, "PBEsol": -0.06, "rev-vdW-DF2": -0.04}, "binding per atom, against lone adatoms": {"r²SCAN+rVV10": -0.74, "PBEsol": -0.65, "rev-vdW-DF2": -0.7}, "binding of the last atom, against a lone adatom": {"r²SCAN+rVV10": 0.19, "PBEsol": 0.45, "rev-vdW-DF2": 0.42}, "energy per atom over the bulk metal": {"r²SCAN+rVV10": 3.28, "PBEsol": 3.37, "rev-vdW-DF2": 3.31}, "binding per atom, against free atoms": {"r²SCAN+rVV10": 3.39, "PBEsol": 4.39, "rev-vdW-DF2": 3.85}}, "agreement_on_the_sign": {"heaped less flat, for the whole cluster (positive if flat is lower)": "too close to tell, as a value is within 0.05 eV of zero", "binding per atom, against lone adatoms": "all 3 methods agree"}, "reacted_over_the_lowest_intact_in_r²SCAN+rVV10_eV": -6.34, "structures_in_r²SCAN+rVV10": {"surface_cell_ang": [[14.16, 0.0], [7.08, 12.26]], "flat": {"shape": "planar", "raised_atoms": 0, "distances_between_neighbours_ang": [2.32, 2.33], "each_atom's_nearest_in_the_slab_ang": ["Te 2.50, Te 2.51, Te 2.58", "Te 3.03, Te 3.03, Te 3.16", "Te 2.50, Te 2.52, Te 2.58"], "heights_over_the_clean_slab's_highest_atom_but_H_ang": [1.35, 2.27, 1.35], "largest_move_of_a_slab_atom_but_H_ang": 0.27, "bader_charge_e": -0.19, "atoms'_Hirshfeld_moments_muB": [0.8, 2.2, 0.8], "moment_of_the_cell_muB": 4.0, "highest_filled_and_lowest_empty_level_on_the_mesh_from_the_vacuum_eV": [-4.46, -4.13], "binding_within_the_cluster_lifted_off_and_frozen_eV": 5.41, "binding_of_that_frozen_cluster_to_the_slab_eV": 4.74, "distance_to_its_periodic_image_ang": 10.5, "atoms_from_its_middle_ang": ["Ru -1.82 0.37 -0.31", "Ru 0.00 -0.75 0.61", "Ru 1.82 0.37 -0.30"], "nearest_slab_atoms_ang": ["Te 0.00 1.64 -1.46", "Te -1.81 -1.79 -1.58", "Te 1.81 -1.79 -1.58", "Te -3.68 1.52 -1.68", "Te 3.68 1.52 -1.68", "Mo 1.78 0.41 -3.33", "Mo -1.78 0.41 -3.33"]}, "heaped": {"shape": "planar", "raised_atoms": 1, "distances_between_neighbours_ang": [2.37, 2.37, 2.77], "each_atom's_nearest_in_the_slab_ang": ["Te 3.53", "Te 2.44, Te 2.56, Te 2.67", "Te 2.44, Te 2.56, Te 2.66"], "heights_over_the_clean_slab's_highest_atom_but_H_ang": [3.18, 1.33, 1.33], "largest_move_of_a_slab_atom_but_H_ang": 0.35, "bader_charge_e": -0.19, "atoms'_Hirshfeld_moments_muB": [2.6, 0.4, 0.4], "moment_of_the_cell_muB": 4.0, "highest_filled_and_lowest_empty_level_on_the_mesh_from_the_vacuum_eV": [-4.3, -3.86], "binding_within_the_cluster_lifted_off_and_frozen_eV": 6.16, "binding_of_that_frozen_cluster_to_the_slab_eV": 4.02, "distance_to_its_periodic_image_ang": 11.4, "atoms_from_its_middle_ang": ["Ru -0.31 -0.18 1.23", "Ru 0.84 -1.11 -0.61", "Ru -0.54 1.29 -0.62"], "nearest_slab_atoms_ang": ["Te -0.88 -0.51 -2.23", "Te 1.16 2.71 -1.89", "Te 2.93 -0.35 -1.89", "Te -2.47 2.64 -1.85", "Te 1.05 -3.46 -1.85", "Mo -0.69 1.72 -3.75", "Mo 1.15 -1.46 -3.75"]}, "reacted": {"shape": "planar", "distances_between_neighbours_ang": [2.58, 2.59, 2.59], "each_atom's_nearest_in_the_slab_ang": ["Mo 2.42, Mo 2.56, Te 2.60, Te 2.61, Te 2.66", "Mo 2.42, Mo 2.56, Te 2.61, Te 2.62, Te 2.66", "Mo 2.42, Mo 2.56, Te 2.61, Te 2.61, Te 2.66"], "heights_over_the_clean_slab's_highest_atom_but_H_ang": [-3.12, -3.12, -3.12], "slab_bonds_parted": {"Mo–Te": 3}, "largest_move_of_a_slab_atom_but_H_ang": 1.68, "bader_charge_e": -0.75, "atoms'_Hirshfeld_moments_muB": [0.0, 0.0, 0.0], "moment_of_the_cell_muB": 0.0, "highest_filled_and_lowest_empty_level_on_the_mesh_from_the_vacuum_eV": [-4.77, -4.14], "distance_to_its_periodic_image_ang": 11.6, "atoms_from_its_middle_ang": ["Ru 0.00 -1.49 0.00", "Ru 1.29 0.74 0.00", "Ru -1.29 0.75 0.00"], "nearest_slab_atoms_ang": ["Mo 2.15 -1.09 1.33", "Mo -2.02 -1.32 1.33", "Mo -0.13 2.41 1.33", "Te 1.86 -3.23 -0.54", "Te 1.87 3.23 -0.54", "Te -3.73 0.01 -0.54", "Te 0.00 0.00 -2.15", "Te 3.78 0.02 -0.63", "Te -1.91 3.26 -0.63", "Te -1.87 -3.28 -0.63", "Mo -3.57 2.15 1.28", "Mo 3.64 2.01 1.28", "Mo -0.08 -4.16 1.28", "Te 0.00 0.00 2.77"]}}, "lone_adatom": {"binding_against_the_free_atom_eV": {"r²SCAN+rVV10": 4.13, "PBEsol": 5.05, "rev-vdW-DF2": 4.55}, "in_r²SCAN+rVV10": {"each_atom's_nearest_in_the_slab_ang": ["Mo 2.49, Mo 2.49, Mo 2.51, Te 2.68, Te 2.69, Te 2.69"], "heights_over_the_clean_slab's_highest_atom_but_H_ang": [-1.81], "largest_move_of_a_slab_atom_but_H_ang": 0.47, "bader_charge_e": -0.31, "atoms'_Hirshfeld_moments_muB": [0.5], "moment_of_the_cell_muB": 2.0, "highest_filled_and_lowest_empty_level_on_the_mesh_from_the_vacuum_eV": [-4.35, -4.18]}}, "free_atom's_unpaired_electrons": {"r²SCAN+rVV10": 4.0, "PBEsol": 4.0, "rev-vdW-DF2": 4.0, "HSE06+D3(BJ)": 4.0}, "bulk_metal_cohesive_energy_eV": {"r²SCAN+rVV10": 6.67, "PBEsol": 7.77, "rev-vdW-DF2": 7.16}, "clean_slab_in_r²SCAN+rVV10": {"band_edges_from_the_vacuum_on_a_3x3_mesh_through_Gamma_eV": [-5.07, -3.9]}, "other_runs": "Those of the lone adatom, the clean slab and the other references are in this pair's record of two atoms, and each smaller cluster's in its own.", "notes_on_the_results": {"doubts": ["The lone adatom lies 1.8 Å below the slab's highest atom but H, and so in the surface or a hollow of it.", "In r²SCAN+rVV10 the lone adatom has sunk into the surface, while 3 of the 3 atoms of the cluster that the energies use lie over 1.5 Å higher. So its bindings against lone adatoms include the cost of bringing those up, and don't say how atoms bind when they meet on top of the surface.", "With 2 and 3 Ru a reacted structure lies lower in r²SCAN+rVV10, so the intact ones that the energies use are only metastable.", "The program questioned the state or energy of the lone adatom in HSE06+D3(BJ) (unconfirmed_state)."]}, "run_times": ["relaxations with a learned potential, and not DFT, 4 runs (51 atoms): 1 to 13 s each on one shared H100.", "search for a cluster's structures on the learned potential PET-MAD-S v1.6.0 (51 atoms): 190 s on 8 vCPUs (AMD EPYC).", "search for a cluster's structures on the learned potential PET-OMat-S v1.0.0 (51 atoms): 186 s on 8 vCPUs (Intel Xeon).", "r²SCAN+rVV10 points of a first look at a cluster, in the DFT code, 12 runs (51 atoms): 274 to 1,163 s each on 8 vCPUs (AMD EPYC, AMD EPYC 9755, Intel Xeon).", "r²SCAN+rVV10 points of a first look at a cluster (first steps chosen on PET-MAD-S v1.6.0, corrected to them), in the DFT code, 3 runs (51 atoms): 500 to 552 s each on 8 vCPUs (AMD EPYC 9755, Intel Xeon).", "r²SCAN+rVV10 points of a first look at a cluster (first steps chosen on PET-OMat-S v1.0.0, corrected to them), in the DFT code, 3 runs (51 atoms): 410 to 789 s each on 8 vCPUs (AMD EPYC 9755, Intel Xeon).", "r²SCAN+rVV10 points that relax a cluster (first steps chosen on PET-MAD-S v1.6.0, corrected to them), in the DFT code, 4 runs (51 atoms): 32 to 56 s each on one H100.", "r²SCAN+rVV10 points that relax a cluster (first steps chosen on PET-OMat-S v1.0.0, corrected to them), in the DFT code, 2 runs (51 atoms): 37 to 38 s each on one H100.", "r²SCAN+rVV10 points that relax a cluster, with the search for lower states (first steps chosen on PET-MAD-S v1.6.0, corrected to them), in the DFT code, 2 runs (51 atoms): 49 to 53 s each on one H100.", "search for a cluster's structures at the lone adatom's depth, on the learned potential PET-MAD-S v1.6.0 (51 atoms): 65 s on 16 vCPUs (Intel Xeon).", "search for a cluster's structures at the lone adatom's depth, on the learned potential PET-OMat-S v1.0.0 (51 atoms): 57 s on 16 vCPUs (AMD EPYC).", "r²SCAN+rVV10 points of a first look at a cluster (first steps chosen on PET-MAD-S v1.6.0, corrected to them), in the DFT code (51 atoms): 23 s on one H100.", "r²SCAN+rVV10 points of a first look at a cluster (first steps chosen on PET-OMat-S v1.0.0, corrected to them), in the DFT code (51 atoms): 32 s on one H100.", "r²SCAN+rVV10 points that relax a cluster, with the search for lower states (first steps chosen on PET-OMat-S v1.0.0, corrected to them), in the DFT code (51 atoms): 37 s on one H100.", "PBEsol points that relax a cluster, with the search for lower states (first steps chosen on PET-MAD-S v1.6.0, corrected to them), in the DFT code, 2 runs (51 atoms): 34 to 40 s each on one H100.", "rev-vdW-DF2 points that relax a cluster, with the search for lower states (first steps chosen on PET-MAD-S v1.6.0, corrected to them), in the DFT code, 2 runs (51 atoms): 31 to 39 s each on one H100.", "r²SCAN+rVV10 single points of a cluster lifted off its slab, with the search for lower states, in the DFT code, 2 runs (3 atoms): 17 to 26 s each on one H100."]}